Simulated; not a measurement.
{"material": "P-3m1 Ge₂Sb₂Te₅(0001) on Pca2₁ ZrO₂(100)", "family": "junctions of semiconductors and insulators", "design": {"substrate": "ZrO2 Pca2_1", "film": "Ge2Sb2Te5", "fit": 1}, "method": "One abrupt interface between two stoichiometric slabs in vacuum, at 0 K, with the film strained to the substrate. Indices are on the axes of each space group's standard setting. Each crystal was relaxed beforehand in r²SCAN+rVV10 in VASP. The learned potential PET-MAD ranked its faces and endings, and with D3 chose the arrangement, and but for magnetic metals and some other magnets set the film's thinning and inner displacements and each slab's far face, which DFT holds as they are. r²SCAN+rVV10 in our DFT code (PAW, 480 eV, dipole correction) relaxed up to 6 Å on each side of the interface, and the same atoms of each slab alone, for up to three pairs of endings. The values are those of the pair with the highest work of separation less the cost of its two cuts, which is the potential's less what the bare slabs gain in DFT. Band edges are those of the unstrained bulk crystals in HSE06, plus any spin–orbit shift from r²SCAN in VASP, lined up by the atoms' potentials in each slab's middle, and followed to the interface along any field there.", "check_against_measurements": {"summary": "The valence offsets were compared with published measurements on 103 pairs, whatever face was measured, and the conduction offsets on 40, many of them derived from measured gaps. They were 0.91 and 0.93 eV off (root mean square). Half of the valence offsets were within 0.38 eV, but 19 missed by over 1 eV, and the worst by 3.9 eV. Sorted afterwards, those with a face that is said to be made neutral by a partly filled plane, or with a warning of a field, did no better than predicting no change, and those with a gap of over 6 eV were about 1.2 eV off. The work and the dipole are unchecked. About a fifth of the library was added after this comparison: most of its magnets, ordered alloys and semimetals, every crystal of over 24 atoms, and those with Pr, Nd or a noble gas.", "properties": {"valence offset": {"bar": "missed, with a mean error in a change of 0.92 eV, against a bar of 0.35 and 1.76 for predicting no change", "least_change_taken_as_resolved": "0.95 eV"}, "conduction offset": {"bar": "missed, with a mean error in a change of 0.70 eV, against a bar of 0.35 and 1.42 for predicting no change", "least_change_taken_as_resolved": "0.95 eV"}}}, "warnings": ["Spin–orbit coupling may close or invert Ge₂Sb₂Te₅'s gap, which these edges don't allow for, so they may be out by a few tenths of an eV.", "Ge₂Sb₂Te₅ is a small ordered cell, which stands for a crystal whose mixed atoms are usually disordered. Its gap and band edges may differ from a random one's by a few tenths of an eV.", "Nothing tests how far the two crystals would react in time, or whether this interface could be grown. Other faces, endings or oxygen contents can give very different values."], "caution": "Some of these results are doubtful; see the notes after them.", "substrate": {"formula": "ZrO2", "space_group": "Pca2_1", "lattice_lengths_A": [5.272, 5.064, 5.085], "face": "(100)", "cells_in_the_ending": 1, "outer_planes_before_relaxing": "O, O at 0.5 Å, Zr at 1.1 Å, Zr at 1.4 Å (the cut goes through a plane of O₂, and leaves it partly filled, with O)", "on_the_relaxed_bare_face": "each element's outermost atom lies at a depth of 0.0 Å for O and 0.9 Å for Zr", "hse06_gap_eV": 5.5, "r2scan_rvv10_gap_without_spin_orbit_coupling_eV": 4.39, "spin_orbit_coupling_included": true, "bare_ionisation_energy_eV": 8.54, "bare_electron_affinity_eV": 3.04}, "film": {"formula": "Ge2Sb2Te5", "space_group": "P-3m1", "lattice_lengths_A": [4.243, 4.243, 17.33], "face": "(0001)", "cells_in_the_ending": 1, "outer_planes_before_relaxing": "Te, Sb at 1.7 Å", "on_the_relaxed_bare_face": "each element's outermost atom lies at a depth of 0.0 Å for Te, 1.7 Å for Sb and 5.4 Å for Ge", "note": "The lattice lengths are the unstrained crystal's, and the bare levels the strained film's.", "hse06_gap_eV": 0.33, "r2scan_rvv10_gap_without_spin_orbit_coupling_eV": 0.37, "spin_orbit_coupling_included": true, "bare_ionisation_energy_eV": 4.64, "bare_electron_affinity_eV": 4.31}, "fit": "5 cells of Ge₂Sb₂Te₅(0001) on 3 of ZrO₂(100), with [1-100] along [011], in 77.3 Å² and 216 atoms; the film is strained by +1.5% and −2.4% in the plane and +0.7% along its normal", "values": {"valence_offset_eV": 3.49, "conduction_offset_eV": -1.68, "work_of_separation_J_per_m2": 0.35, "shortest_distance_across_A": 3.17, "interface_dipole_eV": -0.41, "alignment": "straddling (type I), with the lower conduction edge in Ge₂Sb₂Te₅ and the higher valence edge in Ge₂Sb₂Te₅"}, "standard_errors": {}, "definitions": {"valence_offset_eV": "The film's valence edge less the substrate's.", "conduction_offset_eV": "The film's conduction edge less the substrate's.", "work_of_separation_J_per_m2": "The energy to part the interface into two relaxed slabs, with the film still strained.", "shortest_distance_across_A": "The shortest distance between an atom of the substrate and one of the film.", "interface_dipole_eV": "How far joining raises the film's levels against the substrate's, from where a common vacuum level puts them."}, "search": ["the learned potential PET-MAD, with D3's dispersion, relaxed 32 placings, and has a work of separation of 0.38 J/m² for this one", "ZrO₂ ends, before relaxing and in one cell of its face, in O, O at 0.5 Å, Zr at 1.1 Å, Zr at 1.4 Å (the cut goes through a plane of O₂, and leaves it partly filled, with O)", "Ge₂Sb₂Te₅ ends, before relaxing and in one cell of its face, in Te, Sb at 1.7 Å"], "other_endings": [], "bonding": "shortest distance across 3.17 Å (Te–O, the film's atom first); contacts within 1.17 times their covalent radii and 0.7 Å of both atoms' shortest: Te–Zr 2.6 per nm² at 3.46–3.66 Å", "structure": {"cell_A": [[5.064, 5.085, 0.0], [-10.128, 5.085, 0.0], [0.0, 0.0, 67.2]], "symbols": "O O Zr Zr O O O O Zr Zr O O O O Zr Zr O O O O Zr Zr O O O O Zr Zr O O O O Zr Zr O O O O Zr Zr O O O O Zr Zr O O O O Zr Zr O O O O Zr Zr O O O O Zr Zr O O O O Zr Zr O O O O Zr Zr O O O O Zr Zr O O O O Zr Zr O O O O Zr Zr O O O O Zr Zr O O O O Zr Zr O O O O Zr Zr O O O O Zr Zr O O O O Zr Zr O O Te Sb Te Ge Te Ge Te Sb Te Te Sb Te Ge Te Ge Te Sb Te Te Sb Te Ge Te Ge Te Sb Te Te Sb Te Ge Te Ge Te Sb Te Te Sb Te Ge Te Ge Te Sb Te Te Sb Te Ge Te Ge Te Sb Te Te Sb Te Ge Te Ge Te Sb Te Te Sb Te Ge Te Ge Te Sb Te Te Sb Te Ge Te Ge Te Sb Te Te Sb Te Ge Te Ge Te Sb Te", "substrate_atoms": 126, "positions_from_the_learned_potential_A": [[-5.04, 3.84, 7.51], [-2.56, 6.23, 7.69], [-3.85, 7.64, 8.46], [-1.23, 5.04, 8.62], [-2.32, 8.57, 9.31], [-4.97, 6.35, 9.57], [-4.95, 8.89, 10.11], [-2.3, 5.95, 10.44], [-1.21, 7.63, 11.06], [-3.87, 5.06, 11.34], [-2.86, 8.4, 11.94], [-0.18, 6.35, 12.36], [-5.25, 3.8, 12.68], [-2.89, 5.79, 13.15], [-3.88, 7.64, 13.69], [-1.18, 5.09, 14.01], [-2.17, 8.34, 14.55], [-4.87, 6.36, 15.07], [-4.87, 8.9, 15.26], [-2.17, 5.79, 15.79], [-1.18, 7.64, 16.32], [-3.88, 5.09, 16.65], [-2.89, 8.34, 17.18], [-0.19, 6.36, 17.71], [-5.26, 3.81, 17.89], [-2.89, 5.79, 18.42], [-3.88, 7.64, 18.96], [-1.18, 5.09, 19.28], [-2.17, 8.34, 19.82], [-4.88, 6.35, 20.31], [-4.89, 8.89, 20.62], [-2.21, 5.86, 21.04], [-1.2, 7.62, 21.61], [-3.87, 5.1, 21.9], [-2.78, 8.49, 22.54], [-0.11, 6.37, 22.88], [-5.17, 3.84, 23.39], [-2.73, 6.03, 23.68], [-3.85, 7.59, 24.32], [-1.2, 5.14, 24.55], [-2.53, 8.78, 25.29], [-5.11, 6.4, 25.47], [-5.04, 8.92, 7.51], [-7.62, 6.23, 7.69], [1.22, 2.55, 8.46], [-6.3, 5.04, 8.62], [2.74, 3.48, 9.31], [0.1, 1.27, 9.57], [0.11, 3.8, 10.11], [-7.36, 5.95, 10.44], [-6.28, 7.63, 11.06], [-8.94, 5.06, 11.34], [2.21, 3.31, 11.94], [-5.24, 6.35, 12.36], [-5.25, 8.89, 12.68], [-7.95, 5.79, 13.15], [1.18, 2.55, 13.69], [-6.24, 5.09, 14.01], [2.89, 3.25, 14.55], [0.19, 1.27, 15.07], [0.19, 3.81, 15.26], [-7.24, 5.79, 15.79], [-6.24, 7.64, 16.32], [-8.95, 5.09, 16.65], [2.17, 3.25, 17.18], [-5.26, 6.36, 17.71], [-5.26, 8.9, 17.89], [-7.95, 5.79, 18.42], [1.18, 2.55, 18.96], [-6.24, 5.09, 19.28], [2.89, 3.25, 19.82], [0.18, 1.26, 20.31], [0.17, 3.81, 20.63], [-7.27, 5.85, 21.05], [-6.27, 7.61, 21.61], [-8.93, 5.1, 21.91], [2.28, 3.4, 22.53], [-5.16, 6.38, 22.88], [-5.17, 8.93, 23.4], [-7.79, 6.03, 23.67], [1.25, 2.53, 24.32], [-6.29, 5.1, 24.53], [2.57, 3.71, 25.28], [-0.01, 1.34, 25.47], [0.03, 3.84, 7.51], [2.51, 6.23, 7.69], [-3.85, 2.55, 8.46], [3.83, 5.04, 8.62], [-2.32, 3.48, 9.31], [0.1, 6.35, 9.57], [-4.95, 3.8, 10.11], [2.77, 5.95, 10.44], [-1.21, 2.54, 11.06], [1.19, 5.06, 11.34], [-2.86, 3.31, 11.94], [-0.18, 1.26, 12.36], [-0.18, 3.8, 12.68], [2.17, 5.79, 13.15], [-3.88, 2.55, 13.69], [3.88, 5.09, 14.01], [-2.17, 3.25, 14.55], [0.19, 6.36, 15.07], [-4.87, 3.81, 15.26], [2.89, 5.79, 15.79], [-1.18, 2.55, 16.32], [1.18, 5.09, 16.65], [-2.89, 3.25, 17.18], [-0.19, 1.27, 17.71], [-0.19, 3.81, 17.89], [2.17, 5.79, 18.42], [-3.88, 2.55, 18.96], [3.88, 5.09, 19.28], [-2.17, 3.25, 19.82], [0.18, 6.35, 20.31], [-4.89, 3.81, 20.62], [2.86, 5.85, 21.04], [-1.21, 2.52, 21.61], [1.19, 5.1, 21.91], [-2.78, 3.41, 22.52], [-0.1, 1.3, 22.88], [-0.1, 3.85, 23.44], [2.33, 6.04, 23.65], [-3.81, 2.53, 24.31], [3.86, 5.14, 24.52], [-2.5, 3.7, 25.27], [0.01, 6.46, 25.48], [-3.84, 5.69, 59.69], [-3.15, 3.35, 57.98], [-1.44, 5.07, 55.96], [-3.78, 5.79, 54.29], [-3.09, 3.41, 52.56], [-1.41, 5.11, 50.83], [-3.76, 5.8, 49.16], [-3.08, 3.44, 47.12], [-1.37, 5.14, 45.41], [-3.8, 5.75, 42.26], [-3.12, 3.39, 40.55], [-1.42, 5.09, 38.51], [-3.78, 5.79, 36.85], [-3.09, 3.41, 35.12], [-1.41, 5.11, 33.39], [-3.73, 5.8, 31.74], [-3.02, 3.5, 29.68], [-1.34, 5.2, 28.03], [3.25, 3.66, 59.69], [-6.19, 6.4, 57.98], [-4.47, 8.12, 55.96], [3.31, 3.75, 54.29], [-6.13, 6.46, 52.56], [-4.45, 8.17, 50.83], [3.33, 3.77, 49.16], [-6.12, 6.49, 47.12], [-4.41, 8.2, 45.41], [3.29, 3.72, 42.26], [-6.16, 6.45, 40.55], [-4.46, 8.15, 38.51], [3.31, 3.75, 36.85], [-6.13, 6.46, 35.12], [-4.45, 8.17, 33.39], [3.34, 3.79, 31.74], [-6.05, 6.56, 29.69], [-4.4, 8.31, 28.01], [-7.89, 4.67, 59.69], [-2.13, 7.42, 57.98], [-5.49, 4.06, 55.96], [-7.83, 4.77, 54.29], [-2.08, 7.48, 52.56], [-5.46, 4.1, 50.83], [-7.81, 4.78, 49.16], [-2.07, 7.51, 47.12], [-5.42, 4.13, 45.41], [-7.85, 4.73, 42.26], [-2.11, 7.46, 40.55], [-5.47, 4.08, 38.51], [-7.83, 4.77, 36.85], [-2.08, 7.48, 35.12], [-5.46, 4.1, 33.39], [-7.79, 4.8, 31.74], [-2.02, 7.6, 29.7], [-5.38, 4.19, 27.99], [0.21, 6.71, 59.69], [0.9, 4.37, 57.98], [2.62, 6.09, 55.96], [0.27, 6.81, 54.29], [0.96, 4.43, 52.56], [2.64, 6.13, 50.83], [0.29, 6.82, 49.16], [0.97, 4.45, 47.12], [2.68, 6.16, 45.41], [0.25, 6.77, 42.26], [0.93, 4.41, 40.55], [2.63, 6.11, 38.51], [0.27, 6.81, 36.85], [0.96, 4.43, 35.12], [2.64, 6.13, 33.39], [0.29, 6.82, 31.74], [1.06, 4.52, 29.7], [2.73, 6.21, 27.98], [-0.8, 2.64, 59.69], [-0.11, 0.3, 57.98], [1.6, 2.02, 55.96], [-0.74, 2.74, 54.29], [-0.05, 0.36, 52.56], [1.63, 2.06, 50.83], [-0.72, 2.75, 49.16], [-0.04, 0.39, 47.12], [1.67, 2.09, 45.41], [-0.76, 2.7, 42.26], [-0.08, 0.34, 40.55], [1.62, 2.04, 38.51], [-0.74, 2.74, 36.85], [-0.05, 0.36, 35.12], [1.63, 2.06, 33.39], [-0.72, 2.79, 31.75], [0.02, 0.46, 29.68], [1.75, 2.12, 28.02]], "relaxed_positions_A": [[-5.04, 3.84, 7.51], [-2.56, 6.23, 7.69], [-3.85, 7.64, 8.46], [-1.23, 5.04, 8.62], [-2.32, 8.57, 9.31], [-4.97, 6.35, 9.57], [-4.95, 8.89, 10.11], [-2.3, 5.95, 10.44], [-1.21, 7.63, 11.06], [-3.87, 5.06, 11.34], [-2.86, 8.4, 11.94], [-0.18, 6.35, 12.36], [-5.25, 3.8, 12.68], [-2.89, 5.79, 13.15], [-3.88, 7.64, 13.69], [-1.18, 5.09, 14.01], [-2.17, 8.34, 14.55], [-4.87, 6.36, 15.07], [-4.87, 8.9, 15.26], [-2.17, 5.79, 15.79], [-1.18, 7.64, 16.32], [-3.88, 5.09, 16.65], [-2.89, 8.34, 17.18], [-0.19, 6.36, 17.71], [-5.26, 3.81, 17.89], [-2.89, 5.79, 18.42], [-3.88, 7.64, 18.96], [-1.18, 5.09, 19.28], [-2.17, 8.34, 19.82], [-4.88, 6.35, 20.29], [-4.89, 8.9, 20.61], [-2.2, 5.85, 21.04], [-1.19, 7.61, 21.62], [-3.85, 5.1, 21.91], [-2.78, 8.47, 22.52], [-0.11, 6.36, 22.87], [-5.16, 3.83, 23.39], [-2.73, 6.02, 23.68], [-3.84, 7.58, 24.34], [-1.2, 5.13, 24.56], [-2.51, 8.75, 25.26], [-5.09, 6.4, 25.45], [-5.04, 8.92, 7.51], [-7.62, 6.23, 7.69], [1.22, 2.55, 8.46], [-6.3, 5.04, 8.62], [2.74, 3.48, 9.31], [0.1, 1.27, 9.57], [0.11, 3.8, 10.11], [-7.36, 5.95, 10.44], [-6.28, 7.63, 11.06], [-8.94, 5.06, 11.34], [2.21, 3.31, 11.94], [-5.24, 6.35, 12.36], [-5.25, 8.89, 12.68], [-7.95, 5.79, 13.15], [1.18, 2.55, 13.69], [-6.24, 5.09, 14.01], [2.89, 3.25, 14.55], [0.19, 1.27, 15.07], [0.19, 3.81, 15.26], [-7.24, 5.79, 15.79], [-6.24, 7.64, 16.32], [-8.95, 5.09, 16.65], [2.17, 3.25, 17.18], [-5.26, 6.36, 17.71], [-5.26, 8.9, 17.89], [-7.95, 5.79, 18.42], [1.18, 2.55, 18.96], [-6.24, 5.09, 19.28], [2.89, 3.25, 19.82], [0.19, 1.26, 20.29], [0.17, 3.81, 20.62], [-7.26, 5.85, 21.04], [-6.26, 7.61, 21.62], [-8.92, 5.09, 21.92], [2.28, 3.39, 22.52], [-5.16, 6.37, 22.86], [-5.17, 8.92, 23.4], [-7.8, 6.02, 23.66], [1.24, 2.5, 24.34], [-6.28, 5.09, 24.54], [2.57, 3.69, 25.26], [-0.01, 1.33, 25.45], [0.03, 3.84, 7.51], [2.51, 6.23, 7.69], [-3.85, 2.55, 8.46], [3.83, 5.04, 8.62], [-2.32, 3.48, 9.31], [0.1, 6.35, 9.57], [-4.95, 3.8, 10.11], [2.77, 5.95, 10.44], [-1.21, 2.54, 11.06], [1.19, 5.06, 11.34], [-2.86, 3.31, 11.94], [-0.18, 1.26, 12.36], [-0.18, 3.8, 12.68], [2.17, 5.79, 13.15], [-3.88, 2.55, 13.69], [3.88, 5.09, 14.01], [-2.17, 3.25, 14.55], [0.19, 6.36, 15.07], [-4.87, 3.81, 15.26], [2.89, 5.79, 15.79], [-1.18, 2.55, 16.32], [1.18, 5.09, 16.65], [-2.89, 3.25, 17.18], [-0.19, 1.27, 17.71], [-0.19, 3.81, 17.89], [2.17, 5.79, 18.42], [-3.88, 2.55, 18.96], [3.88, 5.09, 19.28], [-2.17, 3.25, 19.82], [0.19, 6.35, 20.3], [-4.89, 3.81, 20.61], [2.86, 5.84, 21.03], [-1.2, 2.52, 21.62], [1.2, 5.09, 21.92], [-2.78, 3.4, 22.51], [-0.09, 1.28, 22.87], [-0.1, 3.85, 23.43], [2.34, 6.03, 23.64], [-3.81, 2.51, 24.33], [3.85, 5.12, 24.53], [-2.48, 3.67, 25.25], [0.02, 6.44, 25.46], [-3.86, 5.67, 59.7], [-3.17, 3.33, 57.99], [-1.46, 5.05, 55.97], [-3.8, 5.76, 54.31], [-3.12, 3.39, 52.57], [-1.43, 5.09, 50.84], [-3.78, 5.78, 49.17], [-3.1, 3.41, 47.13], [-1.4, 5.12, 45.42], [-3.83, 5.73, 42.27], [-3.14, 3.37, 40.57], [-1.44, 5.07, 38.52], [-3.8, 5.76, 36.86], [-3.12, 3.39, 35.13], [-1.43, 5.09, 33.4], [-3.75, 5.79, 31.73], [-3.04, 3.48, 29.68], [-1.36, 5.17, 28.01], [3.23, 3.63, 59.7], [-6.21, 6.38, 57.99], [-4.5, 8.1, 55.97], [3.28, 3.73, 54.31], [-6.15, 6.44, 52.57], [-4.47, 8.14, 50.84], [3.31, 3.74, 49.17], [-6.14, 6.46, 47.13], [-4.43, 8.17, 45.42], [3.26, 3.69, 42.27], [-6.18, 6.42, 40.57], [-4.48, 8.12, 38.52], [3.28, 3.73, 36.86], [-6.15, 6.44, 35.13], [-4.47, 8.14, 33.4], [3.32, 3.76, 31.72], [-6.08, 6.54, 29.69], [-4.43, 8.29, 27.99], [-7.91, 4.65, 59.7], [-2.16, 7.4, 57.99], [-5.51, 4.03, 55.97], [-7.86, 4.75, 54.31], [-2.1, 7.46, 52.57], [-5.49, 4.07, 50.84], [-7.83, 4.76, 49.17], [-2.09, 7.48, 47.13], [-5.45, 4.1, 45.42], [-7.88, 4.71, 42.27], [-2.13, 7.44, 40.57], [-5.5, 4.05, 38.52], [-7.86, 4.75, 36.86], [-2.1, 7.46, 35.13], [-5.49, 4.07, 33.4], [-7.81, 4.78, 31.72], [-2.03, 7.58, 29.68], [-5.39, 4.16, 27.96], [0.19, 6.69, 59.7], [0.88, 4.35, 57.99], [2.59, 6.07, 55.97], [0.25, 6.78, 54.31], [0.94, 4.41, 52.57], [2.62, 6.11, 50.84], [0.27, 6.79, 49.17], [0.95, 4.43, 47.13], [2.66, 6.14, 45.42], [0.23, 6.74, 42.27], [0.91, 4.39, 40.57], [2.61, 6.09, 38.52], [0.25, 6.78, 36.86], [0.94, 4.41, 35.13], [2.62, 6.11, 33.4], [0.27, 6.81, 31.72], [1.04, 4.5, 29.7], [2.71, 6.19, 27.97], [-0.82, 2.62, 59.7], [-0.13, 0.28, 57.99], [1.58, 2.0, 55.97], [-0.77, 2.71, 54.31], [-0.08, 0.34, 52.57], [1.6, 2.04, 50.84], [-0.74, 2.72, 49.17], [-0.07, 0.36, 47.13], [1.64, 2.07, 45.42], [-0.79, 2.68, 42.27], [-0.1, 0.32, 40.57], [1.59, 2.02, 38.52], [-0.77, 2.71, 36.86], [-0.08, 0.34, 35.13], [1.6, 2.04, 33.4], [-0.74, 2.76, 31.74], [-0.01, 0.44, 29.69], [1.73, 2.1, 28.02]], "largest_force_eV_per_A": 0.06}, "notes_on_the_results": {"warnings": ["ZrO₂'s bare levels, and so the dipole, are those of its partly filled plane, and may be far from a real surface's. So may the line-up, where the crystals hardly bond."]}, "run_times": ["structure search with the learned potential PET-MAD and D3 (216 atoms): 470 s on 16 vCPUs (AMD EPYC).", "r²SCAN+rVV10 potentials and edges of a bulk crystal in our DFT code, 2 runs (9 to 12 atoms): 8 to 9 s each on 16 vCPUs (AMD EPYC, Intel Xeon).", "HSE06 band edges of a bulk crystal in our DFT code, 2 runs (9 to 12 atoms): 8 to 17 s each on 16 vCPUs (AMD EPYC).", "r²SCAN+rVV10 relaxation of a slab in our DFT code, 3 runs (90 to 216 atoms): 134 to 3,202 s each on 16 vCPUs (AMD EPYC).", "r²SCAN+rVV10 single point of a slab in our DFT code, 3 runs (90 to 216 atoms): 67 to 725 s each on 16 vCPUs (AMD EPYC, Intel Xeon)."]}